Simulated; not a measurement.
{"formula": "FrLiAt2", "space_group": "P4/nmm", "property": "Bader charges", "method": {"name": "r²SCAN+rVV10, with Bader's analysis of the density", "program": "our DFT code", "known_error": "In our tests on over 100 crystals, our DFT code's and VASP's mean charges of an element differed by 0.01 e in the median, and by about 0.3 e at most, in perchlorates, where our DFT code's match a calculation with all the electrons."}, "notes": ["A Bader charge is not an oxidation state: in a salt it's usually smaller, and in an alloy it also counts how the atoms share the space.", "Our own script averages the atoms' charges, and gives any maximum of the density on a bond between two like atoms of a non-metal or metalloid to those atoms.", "The values leave out spin–orbit coupling.", "The remaining notes are on the crystal's structure and ground state.", "Nearly all the compounds of At and Fr from which the hull is built are copies of like elements' compounds, so a missing competing phase is likelier than usual.", "Spin–orbit coupling, left out unless a result names it, is strong in At. In our r²SCAN tests it raised four astatides' formation energies by 0.2 eV per At atom, lowered KAtF₄'s by as much, and narrowed the astatides' gaps by up to 0.9 eV.", "The gap in r²SCAN+rVV10 is typically 20 to 30% too narrow, by our tests.", "With spin–orbit coupling a gap in r²SCAN+rVV10 is usually too narrow, so it needn't be nearer the real one than the gap without."], "structure": {"origin_choice": 2, "cell": {"a": 5.745, "c": 10.852}, "sites": [["Fr", "2c", 0.25, 0.25, 0.2912], ["Li", "2c", 0.25, 0.25, 0.9111], ["At", "2a", 0.75, 0.25, 0], ["At", "2c", 0.25, 0.25, 0.654]], "relaxed_in": "r²SCAN+rVV10", "starting_structure": "a guess, made by putting other elements into another crystal's structure, with its cell estimated from like compounds, by learned potentials and a fit to DFT's volumes"}, "values": {"mean_charges_e": {"Fr": 0.81, "Li": 0.89, "At": -0.85}, "mean_basin_volumes_Å3": {"Fr": 46.9, "Li": 4.3, "At": 62.3}}, "ground_state": {"method": "r²SCAN+rVV10", "program": "our DFT code", "energy_above_hull_meV_per_atom": 10, "magnetic_order": "none"}, "run_times": {"this_property": ["Our DFT code, r²SCAN+rVV10 single point with Bader charges (8 atoms, 100 k-points): 36 s on 4 vCPUs (Intel Xeon)."]}}